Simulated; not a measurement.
{"property": "segregation of a dopant, solute or vacancy to a planar fault", "host": "TaSi2", "host_structure": "C40", "fault": "stacking fault on (0 0 0 1), with a shift of 1/6[2 -1 -1 0]", "guest": "V on a site of Ta", "series": ["Guests on sites of Ta at the stacking fault on (0 0 0 1), with a shift of 1/6[2 -1 -1 0] in C40 TaSi2"], "definition": "A segregation energy is that of the cell with the guest at a site, less that with it at the reference, 12.1 Å from the fault's middle. A negative one means that the fault binds the guest.", "method": "r²SCAN, with plane waves and PAW, in a fixed periodic cell of 144 sites, in which the faults lie 26 Å apart and the guest 9.6 Å from its images. The learned potential PET-MAD, which knows no charge, relaxed 15 starts, with the guest or its neighbours pushed off each site. r²SCAN relaxed every atom, from each ideal site, keeping each start's symmetry. The plane waves faded out smoothly about a cutoff of 390 eV, with Gaussian smearing of 0.2 eV, and energies are taken to zero width. It was relaxed on 3×3×1 k-points, and its energy is on 8×8×2. The DFT code's search for lower electronic states ran on each final structure, on the coarser mesh, and included magnetic ones. PBEsol and RPBE repeated the main sites as single points on r²SCAN's structures, at 360 and 360 eV. The structures were scaled by 0.998 for PBEsol and 1.011 for RPBE, which brings the pure host to that functional's own volume. There is no spin–orbit coupling, and no vibration or temperature. Neighbours are listed out to 3.11 Å, or to 1.22 times the nearest one's distance if that is more.", "known_errors": "These segregation energies haven't been checked against measurements. Wider or longer cells, or denser k-meshes, moved the energies of ten substitutional solutes in nonmagnetic elemental metals by 0.005 eV (5%) on average, and at most by 0.02. Larger cells weren't tried in compounds. A search with three times the starts and no symmetry changed one of 13 cases drawn at random, none of them an interstitial, by over 0.01 eV. That was Ni in TiN, by 0.06, which can leave its site in several directions. A metal's expansion is an estimate, corrected by the finer mesh's stress and a guessed stiffness, and can differ by 0.05 Å from its relaxed structure's.", "segregation_energy_on_the_site_nearest_the_fault's_middle_eV": {"r2SCAN": 0.179, "PBEsol": 0.168, "RPBE": 0.173}, "agreement": "The methods agree on the sign. They span 0.011, or 6% of their mean size.", "lowest_site_near_the_fault": {"height_ang": -1.16, "segregation_energy_eV": {"r2SCAN": 0.031, "PBEsol": 0.025, "RPBE": 0.03}}, "sites": [{"height_ang": 1.11, "segregation_energy_eV": {"r2SCAN": 0.179, "PBEsol": 0.168, "RPBE": 0.173}, "r2SCAN": {"without_the_guest": {"neighbours_ang": "4 Si at 2.636, 4 Si at 2.745, 2 Si at 2.783", "bader_charge_e": 0.92}, "neighbours_ang": "4 Si at 2.573, 4 Si at 2.708, 2 Si at 2.745", "move_off_the_site_ang": 0.01, "bader_charge_e": 0.92, "segregation_on_the_coarser_mesh_eV": 0.172}}, {"height_ang": -1.16, "segregation_energy_eV": {"r2SCAN": 0.031, "PBEsol": 0.025, "RPBE": 0.03}, "r2SCAN": {"without_the_guest": {"neighbours_ang": "2 Si at 2.582, 2 Si at 2.677, 2 Si at 2.698, 2 Si at 2.718, 2 Si at 2.861", "bader_charge_e": 0.93}, "neighbours_ang": "2 Si at 2.508, 2 Si at 2.622, 2 Si at 2.654, 2 Si at 2.679, 2 Si at 2.841", "move_off_the_site_ang": 0.01, "bader_charge_e": 0.93, "segregation_on_the_coarser_mesh_eV": 0.019}}, {"height_ang": -3.3, "segregation_energy_eV": {"r2SCAN": 0.044}, "r2SCAN": {"without_the_guest": {"neighbours_ang": "2 Si at 2.615, 2 Si at 2.623, 4 Si at 2.713, 2 Si at 2.849", "bader_charge_e": 0.95}, "neighbours_ang": "2 Si at 2.550, 2 Si at 2.562, 4 Si at 2.669, 2 Si at 2.825", "move_off_the_site_ang": 0.01, "bader_charge_e": 0.94, "segregation_on_the_coarser_mesh_eV": 0.035}}, {"height_ang": -12.06, "segregation_energy_eV": {"r2SCAN": 0.0}, "r2SCAN": {"without_the_guest": {"neighbours_ang": "4 Si at 2.604, 4 Si at 2.724, 2 Si at 2.825", "bader_charge_e": 0.94}, "neighbours_ang": "4 Si at 2.541, 4 Si at 2.680, 2 Si at 2.798", "move_off_the_site_ang": 0.0, "bader_charge_e": 0.94, "segregation_on_the_coarser_mesh_eV": -0.006}}, {"height_ang": 12.11, "role": "the reference", "stands_at_eV": 0.0, "r2SCAN": {"without_the_guest": {"neighbours_ang": "4 Si at 2.604, 4 Si at 2.724, 2 Si at 2.825", "bader_charge_e": 0.94}, "neighbours_ang": "4 Si at 2.542, 4 Si at 2.680, 2 Si at 2.798", "move_off_the_site_ang": 0.0, "bader_charge_e": 0.94}}], "change_in_the_fault's_energy_for_each_percent_of_those_sites_mJ_per_m2": {"about": "It's an estimate for dilute guests spread at random, with no segregation. One part sums the energies on the 3 atomic planes of Ta nearest the fault, and is uncertain by about 0.1, from the reference alone. The other is from the fault's own stress, as each per cent changes the lattice by −0.037%, taken as alike along all axes.", "r2SCAN": 0.1, "its_parts": {"from_the_sites": 2.1, "from_the_lattice": -2.0}}, "relaxation_volume_at_the_reference_from_the_cell's_pressure_r2SCAN_ang3": -4.8, "clean_fault_r2SCAN": {"energy_mJ_per_m2": 368, "expansion_along_the_normal_ang": 0.12, "volume_for_each_site_ang3": 14.46}, "perfect_crystal_r2SCAN": {"space_group": "P6_222 (180)", "unstrained_cell_to_which_the_indices_refer": {"a_ang": 4.776, "b_ang": 4.776, "c_ang": 6.558, "alpha": 90.0, "beta": 90.0, "gamma": 120.0}, "bulk_modulus_at_fixed_shape_and_sites_GPa": 196}, "structures_r2SCAN": {"about": "The atoms are those nearest the guest, in Å from it, with z along the fault's normal.", "cell_ang": [[9.552, 0.0, 0.0], [-4.776, 8.273, 0.0], [-1.194, 2.068, 26.35]], "at_a_height_of_1.11_ang": ["V 0.000 0.000 0.000", "Si 1.151 -0.765 -2.171", "Si 1.144 -0.740 2.182", "Si -1.144 0.743 2.182", "Si -1.153 0.764 -2.171", "Si 2.353 -1.339 0.012", "Si 2.357 1.333 0.012", "Si -2.358 -1.333 0.012", "Si -2.354 1.339 0.011", "Si 0.005 -2.744 0.010", "Si -0.006 2.745 0.011", "Ta 1.195 2.071 -2.272", "Ta -1.195 -2.070 2.276", "Ta -1.199 -2.073 -2.272", "Ta 1.197 2.073 2.275", "Si 1.202 -3.331 -2.215", "Si -1.204 3.330 -2.215", "Si 1.217 -3.361 2.223", "Si -1.216 3.365 2.224", "Si 3.589 0.795 -2.214", "Si -3.591 -0.796 -2.214", "Si -3.602 -0.767 2.224", "Si 3.603 0.771 2.223", "Si 0.002 -1.282 -4.416", "Si -0.006 1.284 -4.417", "Si 0.074 -1.405 4.418", "Si -0.074 1.410 4.418", "Ta 3.572 -2.058 -2.264", "Ta -3.576 2.056 -2.265", "Ta 3.576 -2.058 2.269"], "at_the_reference": ["V 0.000 0.000 0.000", "Si 0.050 1.368 2.141", "Si -1.159 -0.728 -2.141", "Si -0.049 -1.370 2.141", "Si 1.162 0.727 -2.141", "Si -2.291 -1.389 0.003", "Si 0.058 2.679 -0.002", "Si 2.293 1.388 0.003", "Si -0.056 -2.680 -0.002", "Si -2.422 1.398 0.000", "Si 2.424 -1.399 0.000", "Ta -1.196 2.072 -2.187", "Ta -2.393 0.000 2.189", "Ta 1.199 -2.074 -2.187", "Ta 2.395 -0.001 2.189", "Si 2.325 2.716 2.181", "Si -2.324 -2.718 2.181", "Si 1.192 3.371 -2.182", "Si -1.190 -3.373 -2.182", "Si -2.447 2.718 2.177", "Si -3.577 0.760 -2.178", "Si 2.449 -2.720 2.177", "Si 3.580 -0.761 -2.178", "Si -1.190 -0.764 4.364", "Si 1.191 0.761 4.364", "Si 0.064 1.413 -4.367", "Si -0.060 -1.415 -4.367", "Ta -3.570 -2.060 -2.172", "Ta -0.002 4.122 2.174", "Ta 3.573 2.058 -2.172"]}, "run_times": ["r²SCAN relaxation of the perfect crystal, in the DFT code (9 atoms): 55 s on 8 vCPUs (AMD EPYC).", "a search of a boundary's structures on the learned potential PET-MAD (36 atoms): 29 s on 16 vCPUs (AMD EPYC).", "r²SCAN relaxation of a fault, with single points of it and of the perfect crystal, in the DFT code (36 atoms): 494 s on 16 vCPUs (AMD EPYC).", "a search of a guest's sites and forms on the learned potential PET-MAD (144 atoms): 46 s on 16 vCPUs (Intel Xeon).", "r²SCAN runs of the wide cell without a guest, in the DFT code, 2 runs (144 atoms): 335 to 1,024 s each on 16 vCPUs (AMD EPYC, Intel Xeon).", "r²SCAN relaxation and single point of a guest at one site, in the DFT code (144 atoms): 2,075 s on 32 vCPUs (AMD EPYC).", "r²SCAN relaxation and single point of a guest at one site, in the DFT code, 5 runs (144 atoms): 2,280 to 2,640 s each on 16 vCPUs (AMD EPYC 9755, Intel Xeon 6975P-C).", "PBEsol search for the perfect crystal's volume, in the DFT code (9 atoms): 19 s on 8 vCPUs (AMD EPYC).", "PBEsol single points on r²SCAN's structures, in the DFT code, 3 runs (144 atoms): 1,106 to 1,852 s each on 16 vCPUs (Intel Xeon, Intel Xeon Platinum 8488C).", "RPBE search for the perfect crystal's volume, in the DFT code (9 atoms): 19 s on 8 vCPUs (AMD EPYC).", "RPBE single points on r²SCAN's structures, in the DFT code, 3 runs (144 atoms): 876 to 1,392 s each on 16 vCPUs (AMD EPYC, Intel Xeon)."]}